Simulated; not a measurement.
{"formula": "Cu6TiNbTe8", "space_group": "P-4m2", "property": "Bader charges", "method": {"name": "r²SCAN+rVV10, with Bader's analysis of the density", "program": "our DFT code", "known_error": "In our tests on over 100 crystals, our DFT code's and VASP's mean charges of an element differed by 0.01 e in the median, and by about 0.3 e at most, in perchlorates, where our DFT code's match a calculation with all the electrons."}, "notes": ["Sites are numbered by element in the order of the structure's list, and are given only where an element's atoms differ by 0.05 e or more.", "A Bader charge is not an oxidation state: in a salt it's usually smaller, and in an alloy it also counts how the atoms share the space.", "Our own script averages the atoms' charges, and gives any maximum of the density on a bond between two like atoms of a non-metal or metalloid to those atoms.", "Electrons between the atoms, as in an electride, count as an atom's unless the density has a maximum there.", "The values leave out spin–orbit coupling."], "values": {"mean_charges_e": {"Cu": 0.13, "Ti": 1.46, "Nb": 1.28, "Te": -0.44}, "charges_of_unlike_sites_e": {"Te1": -0.38, "Te2": -0.49}, "mean_basin_volumes_Å3": {"Cu": 16.1, "Ti": 11.2, "Nb": 15.8, "Te": 35.5}}, "structure": {"cell": {"a": 8.322, "c": 5.887}, "sites": [["Cu", "1a", 0, 0, 0], ["Cu", "1b", 0.5, 0.5, 0], ["Cu", "4i", 0.2508, 0.2508, 0.5], ["Ti", "1c", 0.5, 0.5, 0.5], ["Nb", "1d", 0, 0, 0.5], ["Te", "4j", 0.2604, 0, 0.2403], ["Te", "4k", 0.2411, 0.5, 0.2407]], "relaxed_in": "r²SCAN+rVV10", "starting_structure": "a guess, made by putting other elements into another crystal's structure, and relaxing or resizing it with learned potentials"}, "ground_state": {"method": "r²SCAN+rVV10", "program": "our DFT code", "energy_above_hull_meV_per_atom": 8, "magnetic_order": "none"}, "notes_on_the_results": {"notes": ["The remaining notes are on the crystal's structure and ground state.", "The ground state's Fermi level lies about 0.2 eV below a gap of about 1.1 eV, with 1 hole between them for every 16 atoms."]}, "run_times": {"this_property": ["Our DFT code, r²SCAN+rVV10 single point with Bader charges (16 atoms, 512 k-points): 49 s on 16 vCPUs (AMD EPYC)."]}}